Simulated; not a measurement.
{"formula": "Zr2Ti3Rh", "space_group": "R-3m", "property": "plasma frequency and Fermi velocity", "method": {"name": "r²SCAN", "program": "The DFT code and BoltzTraP2 26.3.1", "known_error": "In our tests on 28 metals, its plasma frequencies missed the measured ones by 13% in the median and were mostly too high, most of all in the magnets Fe and FeSn, at 1.7 and 2.6 times the measured."}, "notes": ["BoltzTraP2 interpolated the bands from 1469 irreducible k-points. The sums over the Fermi surface are at 300 K, without spin–orbit coupling. The plasma frequency is Drude's, unscreened. All electrons are taken to have one mean free path λ, which isn't calculated. Correlations that make electrons heavier are left out."], "structure": {"cell": {"a": 5.623, "c": 12.04}, "sites": [["Zr", "6c", 0, 0, 0.3759], ["Ti", "9d", 0.5, 0, 0.5], ["Rh", "3a", 0, 0, 0]], "relaxed_in": "r²SCAN", "starting_structure": "a guess, made by putting other elements into another crystal's structure, and relaxing or resizing it with learned potentials"}, "values": {"plasma_frequency_eV": 3.03, "rms_fermi_velocity_1e5_m_per_s": 2.43, "resistivity_times_mean_free_path_1e-16_ohm_m2": 14.1, "lowest_plasma_frequency_eV": 2.86, "highest_plasma_frequency_eV": 3.34, "resistivity_times_mean_free_path_along_best_axis_1e-16_ohm_m2": 12.4, "resistivity_times_mean_free_path_along_worst_axis_1e-16_ohm_m2": 15.1}, "ground_state": {"method": "r²SCAN", "program": "dft", "energy_above_hull_meV_per_atom": 0, "magnetic_order": "none"}, "notes_on_the_results": {"notes": ["The plasma frequency is 2.86 eV in the ab plane and 3.34 along c, with a root mean square of 3.03. On their own k-mesh, these sums have 1.09 states per eV and atom at the Fermi level.", "The resistivity times λ is 15.1 × 10⁻¹⁶ Ω m² in the ab plane and 12.4 along c, with a harmonic mean of 14.1."]}, "run_times": {"this_property": ["r²SCAN single point with band energies, 2 runs (6 atoms, 500 k-points): 13 s (bands at 77 k-points) and 20 s (bands at 231 k-points) on 4 vCPUs (AMD EPYC).", "r²SCAN single point with band energies, 5 runs (6 atoms, 500 k-points): from 9 s (bands at 320 k-points) to 21 s (bands at 1,469 k-points) on 16 vCPUs (AMD EPYC), summing to 60 s.", "BoltzTraP2, band interpolation and Boltzmann transport, 4 runs (6 atoms, 5 bands): from 3 s (77 irreducible k-points) to 13 s (1,469 irreducible k-points) on 4 vCPUs (Intel Xeon), summing to 23 s.", "Together these used 20 vCPU-minutes."]}}